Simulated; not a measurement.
{"film": "amorphous In–Ga–Zn oxide (In:Ga:Zn = 1:3:6)", "defect": "one added F", "series": "Added F atoms in amorphous In–Ga–Zn oxide (In:Ga:Zn = 1:3:6), from site to site", "method": "Plane-wave PAW DFT in our DFT code, at the one k-point (¼, ¼, ¼) and at the film's own fixed lattice. r²SCAN found the structures, with the middle of a smooth cutoff at 330 eV in the searches and then at 540 eV. HSE06, DD-PBE0 and HISS are single points at those structures, at 510 eV. DD-PBE0 has 1/ε∞ = 0.288 of exact exchange, by the film's calculated ε∞, and HISS is a double range-separated hybrid. An even number of electrons was relaxed without spin, and then tested for a lower magnetic state in r²SCAN, but not in the hybrids. \"HSE06, relaxed\" is no single point, but has each structure converged again in HSE06. At each charge DFT relaxed starting structures about the site. Where a first round of those gave a form of the wanted sort, with an even number of electrons, a learned potential proposed more. The lowest form of that sort was taken, which needn't be the lowest in the cell. Where hops were searched, it then settled, step by step, into any lower minimum that it reaches with its charge kept, either over less than 0.2 eV or, if that minimum is no hop away, by a way no higher than its lowest hop. The film wasn't annealed about it. Only the ion F⁻ was searched, between the film's atoms or in the place of an O that it pushes out. The first starts lay within about 3.5 Å of the chosen O, and were followed wherever they relaxed to. A hop moves the defect by over 1.5 Å, or changes which anions are bonded to each other. It keeps its charge all the way, and in r²SCAN has a barrier back of at least 0.15 eV. Ways on which the charge leaves for a band weren't aimed at, and don't count. A move of under 2.5 Å counts only if the ion both loses a metal and gains one. Changing places with an O was hardly searched. A hop may only cross the void that it's in, and leaving that can take several times as much, so the lowest doesn't show how mobile it is. A hop's barrier is r²SCAN's highest saddle over the start, with no zero-point energy or correction for images. Where it has several, those within 0.1 eV of that one were tested too, and some lower ones, as where its prefactor is large. Its rate adds the waiting time over any of them that lengthens the wait by a quarter or more in some method. An untested one may still be the slowest. A rate is along that one way, and counts no time in any minimum but the start. A hop's end may fall further. A single hop may be undone, so these aren't the activation energies of diffusion. Climbing-image nudged elastic bands (NEBs) ran towards the likeliest neighbouring minima. A saddle was sought at each hump, and any that converged was relaxed down both sides, until saddles, or NEBs with no hump, joined the two ends, or a few rounds had run. The lowest hops found are given, with each sort of end in turn. Rates are from harmonic transition-state theory with quantum modes and no thermal expansion, times Skodje and Truhlar's tunnelling factor for a parabolic barrier. A prefactor is one saddle's rate divided by exp(−barrier/kT), so it includes the zero-point energy, which the barrier leaves out. Every method's rate has r²SCAN's prefactor, in which any other mode within 15 cm⁻¹ of zero counts as 15. The modes are the whole cell's, at the lower cutoff. Structures and charges are r²SCAN's. A way that was still unjoined after a few rounds of NEBs was dropped, unless those put it under every joined hop, in which case more were run. In, Ga and Zn count as bonded to O, F or N within 2.65, 2.35 and 2.5 Å, and to Cl within 0.35 more. Two anions are bonded within 2.1 Å, or 2.3 with Cl. A metal's count of O leaves out an added O₂. Its bond to O is broken or made if it passes that length by 0.15 Å on both sides.", "film's_making": "The film is modelled by 8 cubic, periodic and stoichiometric cells of 154 atoms, with no surface and no hydrogen of their own. A learned potential cooled each from a melt, at 10 K/ps from 1,900 to 700 K, at no pressure. r²SCAN relaxed the cells to zero pressure, though a cube keeps a shear stress of about 1 GPa, and aged them: it put a vacancy (neutral, and +2) or a proton at each O, or a hydride beside each metal atom, relaxed, undid that and relaxed again, and kept any form that was over 0.04 eV lower with no O–O or metal–metal bond. A wider search can still find lower ones. A sputtered or ALD film isn't made so, and its structure may differ.", "known_errors": "At 14 sites of seven such defects in two compositions, r²SCAN's search was repeated with about twice the starts and paths. Two, of F and Cl in an O's place, found lower starts and hadn't ended. Of the others' 14 lowest barriers, eight stayed within 0.05 eV, and six fell, by 3 to 23%, so a lower hop is often missed. Converged again in cells four times as large, in r²SCAN at the lower cutoff, 13 barriers moved by 0.06 eV (root mean square; 4% of their mean), and one of them by about 20%. Another, which moves 26 atoms, didn't converge there. At the same structures, 94 r²SCAN barriers, none of them O₂'s, differed in VASP by 0.05 eV (root mean square; 4% of their mean), and the oxide ion's by 9%. Against the RPA at the same structures, 131 barriers of F, Cl, N₂ and the oxide ion differed by 8% in r²SCAN, 4% in HSE06, 5% in DD-PBE0 and 14% in HISS (root mean squares, over their mean of 1.3 eV). These defects' prefactors weren't tested, and nor was the harmonic approximation.", "lab_check": "We know of no measured barrier or rate that is surely this defect's, so these values are unchecked.", "cell": {"atoms": "In7 Ga21 Zn42 O84", "side_Å": 12.53, "film's_density_g/cm³": 5.44}, "site": "cell 1, site 88, an O that was chosen at random, apart from its cell's others", "charges": [{"charge": "−1", "start": {"it_is": "a fluoride ion", "its_anions": [{"atom": "F", "its_metals_(and_how_many_O_each_has)": "Zn at 2.11 Å (4 O), In at 2.15 Å (4 O), Zn at 2.35 Å (4 O)", "Bader_charge_e": -0.81}]}, "search": "21 relaxations at neighbouring places, 23 NEBs and 37 saddles, some of which may be the same", "hops": [{"hop": "F moves to another place", "its_move_Å": 3.29, "its_metals": {"kept": "none", "lost": "InZn2", "gained": "Zn2"}, "saddles_on_the_way": 1, "film's_change": {"furthest_move": "F by 3.29 Å", "move_over_0.5_Å": "1 F"}, "saddle": {"its_unstable_mode_moves_most": "F", "its_anions": [{"atom": "F", "its_metals_(and_how_many_O_each_has)": "Zn at 2.09 Å (4 O), Zn at 2.22 Å (4 O), Ga at 2.28 Å (4 O)", "Bader_charge_e": -0.82}], "atoms_within_3.5_Å_of_the_moving_F_xyz": "F 0.00 0.00 0.00; Zn -0.89 0.25 1.87; Zn -1.47 -1.32 -1.02; Ga 1.25 0.14 -1.91; O -2.02 -1.18 0.96; O 1.07 2.00 -1.30; O 0.12 -1.29 -2.27; O 2.82 0.11 -0.90; O -0.47 2.26 2.11; Ga 2.63 1.82 -0.26; O 0.24 -0.22 3.37; Zn 3.15 -1.20 0.47; Zn 0.77 -3.04 -1.33; In -0.69 3.07 -1.41; O -1.06 -3.27 -0.54; O 2.59 1.71 1.59", "imaginary_wavenumber_cm⁻¹": 58}, "end": {"it_is": "a fluoride ion", "its_anions": [{"atom": "F", "its_metals_(and_how_many_O_each_has)": "Zn at 2.07 Å (3 O), Zn at 2.17 Å (4 O)", "Bader_charge_e": -0.82}]}, "end_over_the_start_eV": {"r²SCAN": 0.72, "HSE06": 0.71, "DD-PBE0": 0.72, "HISS": 0.75, "HSE06, relaxed": 0.7}, "barrier_eV": {"r²SCAN": 0.89, "HSE06": 0.87, "DD-PBE0": 0.88, "HISS": 0.92, "HSE06, relaxed": 0.86}, "barrier's_range_across_methods": {"eV": 0.06, "percent_of_their_mean": 7}, "zero-point_change_eV": -0.01, "rates": {"100 °C": {"prefactor_THz": 18.0, "log10_of_the_rate_per_second": {"r²SCAN": 1.2, "HSE06": 1.5, "DD-PBE0": 1.3, "HISS": 0.8, "HSE06, relaxed": 1.6}, "range_in_decades": 0.8}, "250 °C": {"prefactor_THz": 18.0, "log10_of_the_rate_per_second": {"r²SCAN": 4.7, "HSE06": 4.9, "DD-PBE0": 4.7, "HISS": 4.4, "HSE06, relaxed": 4.9}, "range_in_decades": 0.6}, "400 °C": {"prefactor_THz": 18.0, "log10_of_the_rate_per_second": {"r²SCAN": 6.6, "HSE06": 6.7, "DD-PBE0": 6.6, "HISS": 6.4, "HSE06, relaxed": 6.8}, "range_in_decades": 0.4}}}, {"hop": "F moves to another place", "its_move_Å": 4.61, "its_metals": {"kept": "none", "lost": "InZn2", "gained": "Zn2"}, "saddles_on_the_way": 3, "film's_change": {"furthest_move": "F by 4.61 Å", "move_over_0.5_Å": "1 F, 6 O and 1 Ga", "bonds_broken": "2 Ga–O and 4 Zn–O", "bonds_made": "1 In–O, 1 Ga–O and 3 Zn–O"}, "saddle": {"its_unstable_mode_moves_most": "O", "its_anions": [{"atom": "F", "its_metals_(and_how_many_O_each_has)": "Zn at 2.04 Å (4 O), Zn at 2.21 Å (4 O), Zn at 2.21 Å (4 O)", "Bader_charge_e": -0.81}], "moving_O's_metals": "Ga at 1.80 Å (4 O), In at 2.00 Å (5 O)", "atoms_within_3.5_Å_of_the_moving_O_xyz": "O 0.00 0.00 0.00; Ga 1.02 -1.11 -0.98; In -1.18 1.55 -0.48; O 2.52 -1.22 0.08; O 0.00 -2.66 -1.22; F -2.82 -0.81 0.57; Zn -1.64 -2.58 -0.03; O 1.39 -0.83 -2.75; O -0.71 1.96 -2.51; Zn -0.76 -1.02 3.06; Ga 3.16 0.16 1.04; O -0.54 0.96 3.17; O -0.26 3.40 0.17; O -2.44 2.12 1.13", "imaginary_wavenumber_cm⁻¹": 53}, "end": {"it_is": "a fluoride ion", "its_anions": [{"atom": "F", "its_metals_(and_how_many_O_each_has)": "Zn at 1.99 Å (3 O), Zn at 2.01 Å (3 O)", "Bader_charge_e": -0.79}]}, "end_over_the_start_eV": {"r²SCAN": 0.71, "HSE06": 0.68, "DD-PBE0": 0.64, "HISS": 0.51, "HSE06, relaxed": 0.67}, "barrier_eV": {"r²SCAN": 1.2, "HSE06": 1.22, "DD-PBE0": 1.18, "HISS": 1.12, "HSE06, relaxed": 1.22}, "barrier's_range_across_methods": {"eV": 0.1, "percent_of_their_mean": 8}, "zero-point_change_eV": 0.02, "other_saddles_that_slow_it": [{"over_r²SCAN's_highest_eV": {"r²SCAN": -0.04, "HSE06": -0.06, "DD-PBE0": -0.07, "HISS": -0.1}, "imaginary_wavenumber_cm⁻¹": 61, "zero-point_change_eV": 0.02, "prefactor_THz": {"100 °C": 16.0, "250 °C": 21.0, "400 °C": 23.0}}], "rates": {"100 °C": {"prefactor_THz": 12.0, "log10_of_the_rate_per_second": {"r²SCAN": -3.2, "HSE06": -3.4, "DD-PBE0": -2.9, "HISS": -2.1, "HSE06, relaxed": -3.4}, "range_in_decades": 1.4}, "250 °C": {"prefactor_THz": 15.0, "log10_of_the_rate_per_second": {"r²SCAN": 1.5, "HSE06": 1.4, "DD-PBE0": 1.7, "HISS": 2.4, "HSE06, relaxed": 1.4}, "range_in_decades": 1.0}, "400 °C": {"prefactor_THz": 17.0, "log10_of_the_rate_per_second": {"r²SCAN": 4.1, "HSE06": 4.0, "DD-PBE0": 4.3, "HISS": 4.8, "HSE06, relaxed": 4.0}, "range_in_decades": 0.8}}, "notes": ["Its rates count the other saddle given too, while the barrier and the prefactor beside them are those of r²SCAN's highest alone. A height over it is from single points at both saddles, as the search left them, with spin tested only at a narrow gap. Relaxed HSE06 takes HSE06's."]}], "barriers_of_the_other_hops_that_were_found,_in_r²SCAN_at_the_lower_cutoff_eV": [1.2, 1.21, 1.93, 2.07]}], "note_on_the_runs": "A run of rough relaxations has up to four, with the time of all and the steps of the longest.", "run_times": ["rough r²SCAN relaxations of a search, in our DFT code, 6 runs (155 atoms): 221 to 477 s each on 4 vCPUs (AMD EPYC, Intel Xeon).", "rough r²SCAN bands, with their saddles and descents, in our DFT code, 23 runs (155 atoms): 555 to 6,662 s each on 4 vCPUs (AMD EPYC, Intel Xeon).", "r²SCAN saddle search and single point, in our DFT code, 2 runs (155 atoms): 274 to 400 s each on 8 vCPUs (Intel Xeon).", "single points in HSE06, DD-PBE0, HISS, with the search for lower states, in our DFT code, 4 runs (155 atoms): 37 to 43 s each on one H100.", "HSE06 saddle search and single point, in our DFT code, 2 runs (155 atoms): 31 to 32 s each on one H100.", "r²SCAN relaxation and single point, in our DFT code, 2 runs (155 atoms): 144 to 306 s each on 8 vCPUs (AMD EPYC, Intel Xeon).", "HSE06 relaxation and single point, in our DFT code, 2 runs (155 atoms): 23 to 35 s each on one H100.", "the whole cell's rough r²SCAN force constants, by finite differences, in our DFT code, 5 runs (155 atoms): 174 to 196 s each on one H100.", "single points in r²SCAN, HSE06, DD-PBE0, HISS, with the search for lower states, in our DFT code, 3 runs (155 atoms): 39 to 45 s each on one H100."]}